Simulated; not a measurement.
{"formula": "Hf2Ru5B4", "space_group": "Pbam", "property": "orbital make-up of the electronic states", "method": {"name": "r²SCAN, with Löwdin's projections of the states", "program": "our DFT code", "known_error": "In our tests on 61 crystals, our DFT code and VASP agreed within 0.05 eV on a centre and 1 point on a share nine times in ten, but another choice of orbitals often changes a share by 10 to 60% of itself, and typically moves a centre by 0.1 eV, or by 0.3 for an early metal's d and 0.7 for a metal's p."}, "notes": ["Our DFT code projects the states on free atoms' orbitals, made orthogonal by Löwdin's method, and our own script averages over energy, so counts and shares are approximate.", "A shell's centre is the mean energy of the middle 80% of its filled states, over all its element's atoms, and its marks are the means around their 10% and 90% points. Its count includes its share of the bonds, so a formally empty shell has one too.", "Energies are from the Fermi level, and states are counted down to −12 eV, or −17 for Hf 5d and B 2p. A shell may have gaps between its marks, so its centre is a mean and needn't be a level. Weight in a distant band can pull a mark far out, and the centre too.", "Densities of states are of both spins, and are converged to about 5%, except beside narrow peaks and in dips. Those at the Fermi level are averaged over about 0.1 eV, so beside a steep edge they take in its tail.", "The rest of the states lies in shells that aren't named, such as most elements' outer s, or in no orbital, as between the atoms. Most metals' empty p shells aren't projected on, so their neighbours' counts and shares take in part of that weight.", "These states are calculated without spin–orbit coupling, which would split Hf 5d."], "structure": {"cell": {"a": 8.819, "b": 9.812, "c": 2.996}, "sites": [["Hf", "4g", 0.1666, 0.1815, 0], ["Ru", "2b", 0, 0, 0.5], ["Ru", "4h", 0.0851, 0.7326, 0.5], ["Ru", "4h", 0.1814, 0.4436, 0.5], ["B", "4g", 0.0305, 0.5834, 0], ["B", "4g", 0.1433, 0.8978, 0]], "relaxed_in": "r²SCAN", "starting_structure": "a guess, made by putting other elements into another crystal's structure, and relaxing or resizing it with learned potentials"}, "values": {"filled_shells": {"Hf 5d": {"electrons_per_atom": 2.8, "centre_eV": -3.59, "lower_mark_eV": -7.1, "upper_mark_eV": -1.0}, "Ru 4d": {"electrons_per_atom": 7.2, "centre_eV": -3.61, "lower_mark_eV": -6.6, "upper_mark_eV": -1.4}, "B 2p": {"electrons_per_atom": 2.4, "centre_eV": -4.94, "lower_mark_eV": -7.7, "upper_mark_eV": -2.1}}, "states_at_the_fermi_level_per_eV_per_atom": 0.41, "mean_states_per_eV_per_atom_in_ranges_from_the_fermi_level": {"−1.5 to 0 eV": 0.34, "−0.3 to 0 eV": 0.31, "0 to 0.3 eV": 0.55, "0 to 1.5 eV": 0.55}, "shares_at_the_fermi_level_percent": {"Ru 4d": 59, "B 2p": 19, "Hf 5d": 17, "the rest": 6}, "states_at_the_fermi_level_per_eV_per_atom_of_its_element": {"Hf 5d": 0.38, "Ru 4d": 0.53, "B 2p": 0.21}}, "ground_state": {"method": "r²SCAN", "program": "our DFT code", "energy_above_hull_meV_per_atom": 0, "magnetic_order": "none"}, "notes_on_the_results": {"notes": ["Within 1.5 eV of the Fermi level the density of states, per eV and atom and averaged over about 0.1 eV, is highest (0.65) at the lower end of that range. Within 1.5 eV of the Fermi level it is lowest (0.16) at −0.70 eV."]}, "run_times": {"this_property": ["Our DFT code, r²SCAN single point with density of states (22 atoms, 192 k-points, 1,232-point k-mesh for the density of states): 67 s on 16 vCPUs (AMD EPYC)."]}}